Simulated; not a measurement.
{"material": "I-4 ZnAl₂Se₄(100) on Fdd2 TiP₂S₆(100)", "family": "junctions of semiconductors and insulators", "design": {"substrate": "TiP2S6", "film": "ZnAl2Se4", "fit": 1}, "method": "One abrupt interface between two stoichiometric slabs in vacuum, at 0 K, with the film strained to the substrate. Indices are on the axes of each space group's standard setting. Each crystal was relaxed beforehand in r²SCAN+rVV10 in VASP. The learned potential PET-MAD ranked its faces and endings, and with D3 chose the arrangement, and but for magnetic metals and some other magnets set the film's thinning and inner displacements and each slab's far face, which DFT holds as they are. r²SCAN+rVV10 in our DFT code (PAW, 480 eV, dipole correction) relaxed up to 6 Å on each side of the interface, and the same atoms of each slab alone, for up to three pairs of endings. The values are those of the pair with the highest work of separation less the cost of its two cuts, which is the potential's less what the bare slabs gain in DFT. Band edges are those of the unstrained bulk crystals in HSE06, plus any spin–orbit shift from r²SCAN in VASP, lined up by the atoms' potentials in each slab's middle, and followed to the interface along any field there.", "check_against_measurements": {"summary": "The valence offsets were compared with published measurements on 103 pairs, whatever face was measured, and the conduction offsets on 40, many of them derived from measured gaps. They were 0.91 and 0.93 eV off (root mean square). Half of the valence offsets were within 0.38 eV, but 19 missed by over 1 eV, and the worst by 3.9 eV. Sorted afterwards, those with a face that is said to be made neutral by a partly filled plane, or with a warning of a field, did no better than predicting no change, and those with a gap of over 6 eV were about 1.2 eV off. The work and the dipole are unchecked. About a fifth of the library was added after this comparison: most of its magnets, ordered alloys and semimetals, every crystal of over 24 atoms, and those with Pr, Nd or a noble gas.", "properties": {"valence offset": {"bar": "missed, with a mean error in a change of 0.92 eV, against a bar of 0.35 and 1.76 for predicting no change", "least_change_taken_as_resolved": "0.95 eV"}, "conduction offset": {"bar": "missed, with a mean error in a change of 0.70 eV, against a bar of 0.35 and 1.42 for predicting no change", "least_change_taken_as_resolved": "0.95 eV"}}}, "warnings": ["Nothing tests whether the two crystals would react, or whether this interface could be grown. Other faces, endings or oxygen contents can give very different values."], "caution": "Some of these results are doubtful; see the notes after them.", "substrate": {"formula": "TiP2S6", "space_group": "Fdd2", "lattice_lengths_A": [7.633, 11.07, 21.064], "face": "(100)", "cells_in_the_ending": 1, "outer_planes_before_relaxing": "S₂, P at 1.2 Å, TiS₄ at 2.0 Å, P₂ at 3.0 Å", "hse06_gap_eV": 2.33, "r2scan_rvv10_gap_without_spin_orbit_coupling_eV": 1.57, "spin_orbit_coupling_included": false, "bare_ionisation_energy_eV": 7.03, "bare_electron_affinity_eV": 4.71}, "film": {"formula": "ZnAl2Se4", "space_group": "I-4", "lattice_lengths_A": [5.543, 5.543, 10.852], "face": "(100)", "cells_in_the_ending": 1, "outer_planes_before_relaxing": "Se₂, ZnAl₂ at 1.5 Å, Se₄ at 2.8 Å", "note": "The lattice lengths are the unstrained crystal's, and the bare levels the strained film's.", "hse06_gap_eV": 3.23, "r2scan_rvv10_gap_without_spin_orbit_coupling_eV": 2.89, "spin_orbit_coupling_included": true, "bare_ionisation_energy_eV": 7.28, "bare_electron_affinity_eV": 4.05}, "fit": "2 cells of ZnAl₂Se₄(100) on 1 of TiP₂S₆(100), with [010] along [010], in 116.6 Å² and 188 atoms; the film is strained by −0.1% and −2.9% in the plane and +1.8% along its normal", "values": {"valence_offset_eV": 0.13, "conduction_offset_eV": 1.03, "work_of_separation_J_per_m2": 0.34, "shortest_distance_across_A": 2.3, "interface_dipole_eV": 0.37, "alignment": "between types I and II, as the two valence edges are nearly level"}, "standard_errors": {}, "definitions": {"valence_offset_eV": "The film's valence edge less the substrate's.", "conduction_offset_eV": "The film's conduction edge less the substrate's.", "work_of_separation_J_per_m2": "The energy to part the interface into two relaxed slabs, with the film still strained.", "shortest_distance_across_A": "The shortest distance between an atom of the substrate and one of the film.", "interface_dipole_eV": "How far joining raises the film's levels against the substrate's, from where a common vacuum level puts them."}, "search": ["the learned potential PET-MAD, with D3's dispersion, relaxed 32 placings, and has a work of separation of 0.35 J/m² for this one", "TiP₂S₆ ends, before relaxing and in one cell of its face, in S₂, P at 1.2 Å, TiS₄ at 2.0 Å, P₂ at 3.0 Å", "ZnAl₂Se₄ ends, before relaxing and in one cell of its face, in Se₂, ZnAl₂ at 1.5 Å, Se₄ at 2.8 Å"], "other_endings": [], "bonding": "shortest distance across 2.30 Å (Al–S, the film's atom first); contacts within 1.17 times their covalent radii and 0.7 Å of both atoms' shortest: Al–S 0.9 per nm² at 2.30 Å, Zn–S 0.9 per nm² at 2.41 Å, Se–Ti 0.9 per nm² at 2.52 Å", "structure": {"cell_A": [[11.07, 0.0, 0.0], [-5.535, 10.532, 0.0], [0.0, 0.0, 56.0]], "symbols": "S S P S S Ti S S P P S S S Ti S S S P P S S S Ti S S S P P S S S Ti S S S P P S S S Ti S S S P P S S S Ti S S S P P S S S Ti S S S P P S S S Ti S S S P P S S S Ti S S S P P S S Ti S S P S S Se Se Zn Al Al Se Se Se Se Zn Al Al Se Se Se Se Zn Al Al Se Se Se Se Zn Al Al Se Se Se Se Zn Al Al Se Se Se Se Zn Al Al Se Se Se Se Zn Al Al Se Se Se Se Zn Al Al Se Se Se Se Zn Al Al Se Se Se Se Zn Al Al Se Se Se Se Zn Al Al Se Se Se Se Zn Al Al Se Se Se Se Zn Al Al Se Se Se Se Zn Al Al Se Se", "substrate_atoms": 90, "positions_from_the_learned_potential_A": [[7.41, 0.26, 7.32], [8.14, 3.62, 7.59], [7.43, 1.81, 8.42], [5.14, 5.65, 8.85], [5.78, 2.41, 9.47], [7.09, 4.41, 9.48], [-0.29, 1.65, 9.34], [5.67, 8.95, 9.2], [8.92, 1.78, 10.11], [5.96, 7.12, 9.96], [8.62, 3.55, 11.11], [2.42, 0.29, 10.9], [-3.23, 6.52, 10.42], [11.05, 0.0, 11.09], [2.9, 7.03, 11.31], [8.65, 0.18, 11.3], [2.54, 3.62, 11.22], [4.83, 7.13, 11.88], [2.09, 1.85, 12.12], [5.47, 8.81, 12.82], [0.33, 5.54, 12.87], [0.23, 1.64, 12.89], [2.75, 5.27, 12.99], [5.33, 1.66, 13.12], [5.2, 5.48, 12.97], [0.22, 8.88, 13.14], [3.46, 1.86, 13.85], [0.7, 7.12, 14.06], [3.02, 3.61, 14.77], [7.96, 0.27, 14.79], [2.56, 6.91, 14.81], [5.54, 0.01, 14.91], [-2.56, 6.91, 15.01], [3.11, 0.27, 15.03], [8.05, 3.61, 15.05], [-0.7, 7.12, 15.76], [7.61, 1.86, 15.97], [-0.25, 8.88, 16.68], [5.88, 5.54, 16.7], [5.75, 1.64, 16.72], [-2.77, 5.27, 16.82], [-0.21, 1.64, 16.92], [-0.34, 5.54, 16.94], [5.79, 8.88, 16.96], [9.0, 1.86, 17.67], [6.23, 7.12, 17.88], [8.56, 3.61, 18.59], [2.43, 0.27, 18.6], [-2.98, 6.91, 18.63], [0.0, 0.01, 18.73], [2.98, 6.91, 18.83], [8.64, 0.27, 18.85], [2.51, 3.61, 18.87], [4.84, 7.12, 19.58], [2.07, 1.86, 19.78], [5.28, 8.88, 20.49], [0.34, 5.54, 20.51], [0.21, 1.64, 20.54], [2.77, 5.27, 20.64], [5.32, 1.64, 20.73], [5.19, 5.54, 20.76], [0.25, 8.88, 20.78], [3.46, 1.86, 21.49], [0.7, 7.13, 21.7], [3.0, 3.61, 22.4], [8.01, 0.24, 22.28], [2.58, 6.93, 22.42], [5.58, 0.01, 22.53], [-2.53, 6.91, 22.86], [3.16, 0.29, 22.72], [8.34, 3.6, 22.66], [-0.62, 7.15, 23.48], [7.78, 1.83, 23.48], [-0.13, 8.92, 24.34], [6.03, 5.22, 24.66], [5.89, 1.74, 24.22], [-2.56, 5.13, 24.56], [-0.15, 0.91, 25.02], [-0.17, 5.57, 24.64], [6.02, 8.56, 25.06], [9.04, 1.59, 25.3], [6.4, 6.74, 25.91], [9.03, 3.42, 26.15], [-2.76, 6.54, 26.53], [4.72, 9.81, 26.72], [3.37, 7.87, 27.09], [8.06, 0.12, 26.28], [5.07, 7.02, 27.76], [6.35, 8.51, 28.41], [4.39, 5.49, 28.87], [1.68, 0.34, 48.68], [4.33, 3.19, 48.58], [0.57, 10.11, 46.82], [-0.16, 3.98, 46.73], [2.96, 1.71, 47.35], [4.33, 5.84, 45.72], [1.68, 8.27, 45.66], [1.63, 2.97, 45.66], [4.31, 0.59, 45.62], [2.96, 4.42, 44.23], [3.0, 9.69, 44.25], [0.23, 7.06, 44.22], [1.58, 0.54, 42.89], [4.44, 3.03, 42.83], [4.29, 8.29, 42.81], [1.63, 5.81, 42.75], [5.75, 9.68, 41.41], [5.75, 4.42, 41.41], [2.98, 1.78, 41.41], [4.34, 5.82, 40.07], [1.67, 8.29, 40.01], [1.53, 3.02, 39.99], [4.4, 0.55, 39.93], [2.98, 4.41, 38.59], [-2.55, 9.69, 38.59], [0.22, 7.05, 38.59], [1.57, 0.55, 37.25], [4.44, 3.03, 37.19], [4.29, 8.29, 37.16], [1.63, 5.81, 37.11], [5.75, 9.68, 35.77], [0.22, 4.42, 35.77], [2.98, 1.78, 35.76], [4.35, 5.82, 34.44], [1.67, 8.28, 34.4], [1.53, 3.03, 34.34], [4.41, 0.55, 34.29], [3.04, 4.4, 32.94], [-2.55, 9.68, 32.96], [0.21, 7.06, 32.97], [1.66, 0.57, 31.61], [4.4, 2.98, 31.52], [4.23, 8.24, 31.55], [1.64, 5.86, 31.48], [5.68, 9.74, 30.35], [0.58, 4.02, 30.47], [3.02, 1.75, 29.91], [1.64, 3.22, 28.63], [4.18, 0.31, 28.5], [7.21, 0.34, 48.68], [-1.2, 3.19, 48.58], [-4.97, 10.11, 46.82], [5.37, 3.98, 46.73], [8.49, 1.71, 47.35], [-1.2, 5.84, 45.72], [-3.85, 8.27, 45.66], [7.17, 2.97, 45.66], [9.85, 0.59, 45.62], [8.5, 4.42, 44.23], [-2.53, 9.69, 44.25], [5.76, 7.06, 44.22], [7.11, 0.54, 42.89], [-1.1, 3.03, 42.83], [-1.24, 8.29, 42.81], [7.16, 5.81, 42.75], [0.22, 9.68, 41.41], [0.22, 4.42, 41.41], [8.52, 1.78, 41.41], [-1.19, 5.82, 40.07], [-3.86, 8.29, 40.01], [7.06, 3.02, 39.99], [9.93, 0.55, 39.93], [8.52, 4.41, 38.59], [2.98, 9.69, 38.59], [5.75, 7.05, 38.59], [7.11, 0.55, 37.25], [-1.1, 3.03, 37.19], [-1.24, 8.29, 37.16], [7.16, 5.81, 37.11], [0.22, 9.68, 35.77], [5.75, 4.42, 35.77], [8.52, 1.78, 35.76], [-1.2, 5.84, 34.46], [-3.87, 8.28, 34.38], [7.05, 3.02, 34.34], [9.93, 0.55, 34.29], [8.49, 4.49, 32.98], [2.97, 9.68, 32.97], [5.75, 7.04, 32.95], [7.2, 0.52, 31.53], [-1.19, 3.02, 31.6], [-1.24, 8.27, 31.52], [7.19, 5.87, 31.45], [-0.15, 10.09, 30.31], [5.86, 4.32, 30.18], [8.48, 1.86, 29.99], [7.07, 3.08, 28.66], [10.17, 0.71, 28.79]], "relaxed_positions_A": [[7.41, 0.26, 7.32], [8.14, 3.62, 7.59], [7.43, 1.81, 8.42], [5.14, 5.65, 8.85], [5.78, 2.41, 9.47], [7.09, 4.41, 9.48], [-0.29, 1.65, 9.34], [5.67, 8.95, 9.2], [8.92, 1.78, 10.11], [5.96, 7.12, 9.96], [8.62, 3.55, 11.11], [2.42, 0.29, 10.9], [-3.23, 6.52, 10.42], [11.05, 0.0, 11.09], [2.9, 7.03, 11.31], [8.65, 0.18, 11.3], [2.54, 3.62, 11.22], [4.83, 7.13, 11.88], [2.09, 1.85, 12.12], [5.47, 8.81, 12.82], [0.33, 5.54, 12.87], [0.23, 1.64, 12.89], [2.75, 5.27, 12.99], [5.33, 1.66, 13.12], [5.2, 5.48, 12.97], [0.22, 8.88, 13.14], [3.46, 1.86, 13.85], [0.7, 7.12, 14.06], [3.02, 3.61, 14.77], [7.96, 0.27, 14.79], [2.56, 6.91, 14.81], [5.54, 0.01, 14.91], [-2.56, 6.91, 15.01], [3.11, 0.27, 15.03], [8.05, 3.61, 15.05], [-0.7, 7.12, 15.76], [7.61, 1.86, 15.97], [-0.25, 8.88, 16.68], [5.88, 5.54, 16.7], [5.75, 1.64, 16.72], [-2.77, 5.27, 16.82], [-0.21, 1.64, 16.92], [-0.34, 5.54, 16.94], [5.79, 8.88, 16.96], [9.0, 1.86, 17.67], [6.23, 7.12, 17.88], [8.56, 3.61, 18.59], [2.43, 0.27, 18.6], [-2.98, 6.91, 18.63], [0.0, 0.01, 18.73], [2.98, 6.91, 18.83], [8.64, 0.27, 18.85], [2.51, 3.61, 18.87], [4.84, 7.12, 19.58], [2.07, 1.86, 19.78], [5.28, 8.88, 20.49], [0.34, 5.54, 20.51], [0.21, 1.64, 20.54], [2.77, 5.27, 20.64], [5.32, 1.64, 20.73], [5.19, 5.54, 20.76], [0.25, 8.88, 20.78], [3.46, 1.86, 21.49], [0.7, 7.13, 21.7], [3.01, 3.62, 22.4], [8.02, 0.24, 22.28], [2.57, 6.91, 22.43], [5.59, 0.03, 22.54], [-2.54, 6.9, 22.84], [3.16, 0.3, 22.73], [8.31, 3.6, 22.65], [-0.63, 7.15, 23.47], [7.79, 1.83, 23.48], [-0.15, 8.93, 24.33], [6.03, 5.21, 24.65], [5.91, 1.72, 24.25], [-2.57, 5.14, 24.54], [-0.12, 0.94, 25.04], [-0.17, 5.58, 24.64], [6.01, 8.55, 25.05], [9.06, 1.6, 25.29], [6.37, 6.73, 25.92], [9.0, 3.43, 26.15], [-2.77, 6.53, 26.52], [4.74, 9.81, 26.72], [3.37, 7.86, 27.08], [8.08, 0.13, 26.29], [5.06, 7.0, 27.78], [6.37, 8.47, 28.42], [4.36, 5.48, 28.89], [1.67, 0.34, 48.69], [4.33, 3.19, 48.59], [0.57, 10.11, 46.83], [-0.17, 3.98, 46.74], [2.95, 1.71, 47.35], [4.33, 5.84, 45.73], [1.68, 8.27, 45.67], [1.63, 2.97, 45.67], [4.31, 0.59, 45.62], [2.96, 4.42, 44.23], [3.0, 9.68, 44.25], [0.22, 7.06, 44.23], [1.57, 0.54, 42.9], [4.43, 3.02, 42.84], [4.29, 8.29, 42.82], [1.62, 5.81, 42.76], [5.75, 9.68, 41.42], [5.75, 4.42, 41.42], [2.98, 1.78, 41.42], [4.34, 5.81, 40.08], [1.67, 8.29, 40.02], [1.52, 3.02, 39.99], [4.39, 0.55, 39.94], [2.98, 4.41, 38.6], [-2.55, 9.69, 38.6], [0.21, 7.04, 38.59], [1.57, 0.55, 37.25], [4.43, 3.02, 37.19], [4.29, 8.29, 37.17], [1.62, 5.81, 37.11], [5.75, 9.68, 35.77], [0.21, 4.42, 35.77], [2.98, 1.78, 35.77], [4.34, 5.82, 34.44], [1.67, 8.27, 34.4], [1.52, 3.02, 34.34], [4.4, 0.55, 34.3], [3.04, 4.39, 32.95], [-2.55, 9.68, 32.96], [0.2, 7.06, 32.98], [1.65, 0.57, 31.61], [4.41, 2.97, 31.53], [4.22, 8.23, 31.55], [1.64, 5.85, 31.48], [5.67, 9.73, 30.35], [0.58, 4.01, 30.49], [3.03, 1.73, 29.91], [1.65, 3.22, 28.65], [4.18, 0.31, 28.49], [7.21, 0.34, 48.69], [-1.21, 3.19, 48.59], [-4.97, 10.11, 46.83], [5.37, 3.98, 46.74], [8.49, 1.71, 47.35], [-1.21, 5.84, 45.73], [-3.86, 8.27, 45.67], [7.16, 2.97, 45.67], [9.84, 0.59, 45.62], [8.49, 4.42, 44.23], [-2.54, 9.68, 44.25], [5.76, 7.06, 44.23], [7.11, 0.54, 42.9], [-1.1, 3.02, 42.84], [-1.25, 8.29, 42.82], [7.16, 5.81, 42.76], [0.21, 9.68, 41.42], [0.21, 4.42, 41.42], [8.51, 1.78, 41.42], [-1.2, 5.81, 40.08], [-3.87, 8.29, 40.02], [7.06, 3.02, 39.99], [9.93, 0.55, 39.94], [8.51, 4.41, 38.6], [2.98, 9.69, 38.6], [5.75, 7.04, 38.59], [7.1, 0.55, 37.25], [-1.1, 3.02, 37.19], [-1.25, 8.29, 37.17], [7.16, 5.81, 37.11], [0.21, 9.68, 35.77], [5.75, 4.42, 35.77], [8.51, 1.78, 35.77], [-1.2, 5.84, 34.47], [-3.87, 8.28, 34.38], [7.05, 3.01, 34.34], [9.93, 0.55, 34.29], [8.48, 4.48, 32.99], [2.97, 9.68, 32.98], [5.75, 7.04, 32.95], [7.2, 0.53, 31.53], [-1.2, 3.02, 31.6], [-1.25, 8.26, 31.52], [7.18, 5.86, 31.45], [-0.16, 10.1, 30.32], [5.86, 4.31, 30.19], [8.48, 1.85, 29.97], [7.06, 3.08, 28.64], [10.21, 0.73, 28.78]], "largest_force_eV_per_A": 0.049}, "notes_on_the_results": {"known_limit": "An outer plane is only partly filled on ZnAl₂Se₄(100) (which keeps Se₂ of a plane of Se₄) and TiP₂S₆(100) (which keeps S₂ of a plane of TiS₆). Such a face's bare levels may be far from a real surface's, and so may the line-up where the crystals hardly bond. The comparison with measurements didn't count these among its partly filled polar planes. Our DFT code often warns that a k-mesh, which is shifted off Γ, lacks the crystal's symmetry. For 107 bulk crystals with that warning, the HSE06 gaps were within 0.1 eV of VASP's. Its effect on the slabs is untested.", "warnings": ["The joined cell has rearranged, moving an atom of S in TiP₂S₆ by 1.2 Å, and another search could end elsewhere.", "Alone, the slab of TiP₂S₆ has rearranged, moving an atom of Ti by 1.5 Å. Its bare levels are that slab's, and the work is measured against it."]}, "run_times": ["structure search with the learned potential PET-MAD and D3 (188 atoms): 488 s on 16 vCPUs (AMD EPYC).", "r²SCAN+rVV10 potentials and edges of a bulk crystal in our DFT code, 2 runs (7 to 18 atoms): 7 to 48 s each on 16 vCPUs (AMD EPYC, Intel Xeon).", "HSE06 band edges of a bulk crystal in our DFT code, 2 runs (7 to 18 atoms): 12 to 22 s each on 16 vCPUs (AMD EPYC).", "r²SCAN+rVV10 relaxation of a slab in our DFT code, 3 runs (90 to 188 atoms): 78 to 373 s each on 16 vCPUs (AMD EPYC, Intel Xeon).", "r²SCAN+rVV10 single point of a slab in our DFT code, 3 runs (90 to 188 atoms): 25 to 172 s each on 16 vCPUs (AMD EPYC)."]}